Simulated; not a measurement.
{"formula": "Mg3WIr4", "space_group": "P4/mmm", "property": "Bader charges", "method": {"name": "r²SCAN, with Bader's analysis of the density", "program": "our DFT code", "known_error": "In our tests on over 100 crystals, our DFT code's and VASP's mean charges of an element differed by 0.01 e in the median, and by about 0.3 e at most, in perchlorates, where our DFT code's match a calculation with all the electrons."}, "notes": ["A Bader charge is not an oxidation state: in a salt it's usually smaller, and in an alloy it also counts how the atoms share the space.", "Our own script averages the atoms' charges, and gives any maximum of the density on a bond between two like atoms of a non-metal or metalloid to those atoms.", "Electrons between the atoms, as in an electride, count as an atom's unless the density has a maximum there.", "The values leave out spin–orbit coupling."], "values": {"mean_charges_e": {"Mg": 1.63, "W": 1.19, "Ir": -1.52}, "mean_basin_volumes_Å3": {"Mg": 4.7, "W": 13.1, "Ir": 22.7}}, "structure": {"cell": {"a": 4.362, "c": 6.208}, "sites": [["Mg", "1a", 0, 0, 0], ["Mg", "1b", 0, 0, 0.5], ["Mg", "1c", 0.5, 0.5, 0], ["W", "1d", 0.5, 0.5, 0.5], ["Ir", "4i", 0, 0.5, 0.2579]], "relaxed_in": "r²SCAN", "starting_structure": "a guess, made by putting other elements into another crystal's structure, and relaxing or resizing it with learned potentials"}, "ground_state": {"method": "r²SCAN", "program": "our DFT code", "energy_above_hull_meV_per_atom": 0, "magnetic_order": "none"}, "run_times": {"this_property": ["Our DFT code, r²SCAN single point with Bader charges (8 atoms, 720 k-points): 25 s on 4 vCPUs (AMD EPYC)."]}}